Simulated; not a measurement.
{"formula": "Ba3Al2Se6", "space_group": "C2/c", "property": "band gap", "method": {"name": "HSE06, without phonons or spin–orbit coupling, but for the values that name the coupling", "program": "dft", "known_error": "In our tests on 150 semiconductors to which it gave 1 to 4 eV, HSE06 missed the measured gap by 0.3 eV on average, and was up to about 1 eV too narrow in ionic ones."}, "notes": ["HSE06's band edges were sought on its k-mesh, at points where the ground state's bands lie at or near their edges, and where its own levels pointed to a narrower gap. So a place that symmetry doesn't fix is usually taken from those bands, and is only rough.", "In our tests on 16 gaps under 4 eV, HSE06 with the coupling was 0.2 eV narrower than measured on average, and it can be 1 eV narrower in an ionic crystal.", "Coordinates of k are in the reciprocal axes of the conventional cell."], "structure": {"cell": {"a": 9.422, "b": 14.949, "c": 9.388, "beta": 91.79}, "sites": [["Ba", "4e", 0, 0.0354, 0.25], ["Ba", "8f", 0.0956, 0.3616, 0.0123], ["Al", "8f", 0.1837, 0.1639, 0.5652], ["Se", "8f", 0.0628, 0.1418, 0.9575], ["Se", "8f", 0.1805, 0.4533, 0.3335], ["Se", "8f", 0.2243, 0.3083, 0.6718]], "relaxed_in": "r²SCAN+rVV10", "starting_structure": "a guess, made by putting other elements into another crystal's structure, and relaxing or resizing it with learned potentials"}, "values": {"band_gap_eV": 3.49, "gap_type": "indirect, but nearly direct", "valence_top_at": "Γ", "conduction_bottom_at": "near k = (0, 0.25, 0)", "least_direct_gap_eV": 3.51, "least_direct_gap_at": "near k = (0, 0.18, 0)", "band_gap_with_spin_orbit_eV": 3.44}, "ground_state": {"method": "r²SCAN+rVV10", "program": "dft", "energy_above_hull_meV_per_atom": 7, "band_gap_eV": 2.98, "magnetic_order": "none"}, "notes_on_the_results": {"notes": ["At their nearest, the two edges' k-points lie 0.11 Å⁻¹ apart.", "The gap with spin–orbit coupling is HSE06's, less the 0.05 eV that the coupling takes from the gap in r²SCAN on this structure."]}, "run_times": {"this_property": ["HSE06 single point with band energies (22 atoms, 3×3×3 k-mesh, bands at 9 k-points): 48 s on 32 vCPUs (AMD EPYC).", "r²SCAN single point (22 atoms, 16 k-points): 14 s on 4 vCPUs (AMD EPYC).", "r²SCAN single point (22 atoms, 63 k-points): 15 s on 16 vCPUs (AMD EPYC).", "r²SCAN single point with band energies, 3 runs (22 atoms, 16 k-points): from 10 s (bands at 14 k-points) to 40 s (bands at 52 k-points) on 16 vCPUs, summing to 73 s.", "r²SCAN+SOC single point with band energies (22 atoms, 16 k-points, with a search for the band edges over many further k-points): 39 s on 16 vCPUs (AMD EPYC).", "Together these used 60 vCPU-minutes.", "Of these, the runs added for a study of the band edges with spin–orbit coupling (methods run: r²SCAN, r²SCAN+SOC) used 35 vCPU-minutes.", "A calculation may also rest on runs that weren't added for it."]}}